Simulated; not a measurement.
{"film": "amorphous In–Ga oxide (In:Ga = 2:1)", "defect": "one F in place of an O", "series": "F atoms in place of O in amorphous In–Ga oxide (In:Ga = 2:1), from site to site", "method": "Plane-wave PAW DFT in our DFT code, at the one k-point (¼, ¼, ¼) and at the film's own fixed lattice. r²SCAN found the structures, with the middle of a smooth cutoff at 330 eV in the searches and then at 540 eV. HSE06, DD-PBE0 and HISS are single points at those structures, at 510 eV. DD-PBE0 has 1/ε∞ = 0.259 of exact exchange, by the film's calculated ε∞, and HISS is a double range-separated hybrid. An even number of electrons was relaxed without spin, and then tested for a lower magnetic state in r²SCAN, but not in the hybrids. \"HSE06, relaxed\" is no single point, but has each structure converged again in HSE06. At each charge DFT relaxed starting structures about the site. Where a first round of those gave a form of the wanted sort, with an even number of electrons, a learned potential proposed more. The lowest form of that sort was taken, which needn't be the lowest in the cell. Where hops were searched, it then settled, step by step, into any lower minimum that it reaches with its charge kept, either over less than 0.2 eV or, if that minimum is no hop away, by a way no higher than its lowest hop. The film wasn't annealed about it. At +1 it's the ion F⁻ at the chosen O's site, or within 2.5 Å of it. At −1, r²SCAN searched for a form that traps two further electrons on metals, of which one lies within 4.2 Å of that site or of the ion. Where there is none, or the level (+1/−1) lies over the conduction edge, it's a shallow donor as far as this search shows, and any such trap is at most metastable. Its starts had the ion at or beside its site, so that form and level are for an ion that has had no time to diffuse away. Parting into a neutral vacancy and a distant ion is often lower, and is estimated apart, where both were calculated. That adds the vacancy's formation energy to that of the added ion that is its cell's lowest in r²SCAN, with no interaction or barrier. Charge 0 wasn't searched, since all three traps of one electron that we tested gave it to the band in a larger cell. A hop moves the defect by over 1.5 Å, or changes which anions are bonded to each other. It keeps its charge all the way, and in r²SCAN has a barrier back of at least 0.15 eV. Ways on which the charge leaves for a band weren't aimed at, and don't count. A move of under 2.5 Å counts only if the ion both loses a metal and gains one. Changing places with an O was hardly searched. A hop may only cross the void that it's in, and leaving that can take several times as much, so the lowest doesn't show how mobile it is. Its hops were aimed at places between the film's atoms. Most leave its own site vacant, though an O may move in. Those by way of a second vacancy, which may be far lower, weren't searched. A hop's barrier is r²SCAN's highest saddle over the start, with no zero-point energy or correction for images. Where it has several, those within 0.1 eV of that one were tested too, and some lower ones, as where its prefactor is large. Its rate adds the waiting time over any of them that lengthens the wait by a quarter or more in some method. An untested one may still be the slowest. A rate is along that one way, and counts no time in any minimum but the start. A hop's end may fall further. A single hop may be undone, so these aren't the activation energies of diffusion. Climbing-image nudged elastic bands (NEBs) ran towards the likeliest neighbouring minima. A saddle was sought at each hump, and any that converged was relaxed down both sides, until saddles, or NEBs with no hump, joined the two ends, or a few rounds had run. The lowest hops found are given, with each sort of end in turn. Rates are from harmonic transition-state theory with quantum modes and no thermal expansion, times Skodje and Truhlar's tunnelling factor for a parabolic barrier. A prefactor is one saddle's rate divided by exp(−barrier/kT), so it includes the zero-point energy, which the barrier leaves out. Every method's rate has r²SCAN's prefactor, in which any other mode within 15 cm⁻¹ of zero counts as 15. The modes are the whole cell's, at the lower cutoff. Structures and charges are r²SCAN's. A way that was still unjoined after a few rounds of NEBs was dropped, unless those put it under every joined hop, in which case more were run. In, Ga and Zn count as bonded to O, F or N within 2.65, 2.35 and 2.5 Å, and to Cl within 0.35 more. Two anions are bonded within 2.1 Å, or 2.3 with Cl. A metal's count of O leaves out an added O₂. Its bond to O is broken or made if it passes that length by 0.15 Å on both sides.", "film's_making": "The film is modelled by 8 cubic, periodic and stoichiometric cells of 180 atoms, with no surface and no hydrogen of their own. A learned potential cooled each from a melt, at 10 K/ps from 1,900 to 700 K, at no pressure. r²SCAN relaxed the cells to zero pressure, though a cube keeps a shear stress of about 1 GPa, and aged them: it put a vacancy (neutral, and +2) or a proton at each O, or a hydride beside each metal atom, relaxed, undid that and relaxed again, and kept any form that was over 0.04 eV lower with no O–O or metal–metal bond. A wider search can still find lower ones. A sputtered or ALD film isn't made so, and its structure may differ.", "known_errors": "At 14 sites of seven such defects in two compositions, r²SCAN's search was repeated with about twice the starts and paths. Two, of F and Cl in an O's place, found lower starts and hadn't ended. Of the others' 14 lowest barriers, eight stayed within 0.05 eV, and six fell, by 3 to 23%, so a lower hop is often missed. Converged again in cells four times as large, in r²SCAN at the lower cutoff, 13 barriers moved by 0.06 eV (root mean square; 4% of their mean), and one of them by about 20%. Another, which moves 26 atoms, didn't converge there. At the same structures, 94 r²SCAN barriers, none of them O₂'s, differed in VASP by 0.05 eV (root mean square; 4% of their mean), and the oxide ion's by 9%. Against the RPA at the same structures, 131 barriers of F, Cl, N₂ and the oxide ion differed by 8% in r²SCAN, 4% in HSE06, 5% in DD-PBE0 and 14% in HISS (root mean squares, over their mean of 1.3 eV). These defects' prefactors weren't tested, and nor was the harmonic approximation.", "lab_check": "We know of no measured barrier or rate that is surely this defect's, so these values are unchecked.", "cell": {"atoms": "In48 Ga24 O108", "side_Å": 13.15, "film's_density_g/cm³": 6.44}, "site": "cell 2, site 101 (In2Ga), an O that was chosen at random, apart from its cell's others", "charges": [{"charge": "+1", "start": {"it_is": "a fluoride ion", "its_anions": [{"atom": "F", "its_metals_(and_how_many_O_each_has)": "Ga at 2.01 Å (4 O), In at 2.15 Å (4 O), In at 2.32 Å (5 O)", "Bader_charge_e": -0.79}]}, "search": "18 relaxations at neighbouring places, 15 NEBs and 10 saddles, some of which may be the same", "hops": [{"hop": "F changes places with an O", "its_move_Å": 3.09, "its_metals": {"kept": "In", "lost": "InGa", "gained": "In"}, "from_its_site_at_the_start_and_the_end_Å": [0.1, 3.2], "an_O_ends_within_1_Å_of_where_it_was": true, "saddles_on_the_way": 2, "film's_change": {"furthest_move": "F by 3.09 Å", "move_over_0.5_Å": "1 F, 2 O and 1 Ga", "bonds_broken": "2 In–O and 1 Ga–O", "bonds_made": "3 In–O and 1 Ga–O"}, "saddle": {"its_unstable_mode_moves_most": "F", "its_anions": [{"atom": "F", "its_metals_(and_how_many_O_each_has)": "Ga at 1.92 Å (4 O), In at 2.24 Å (5 O)", "Bader_charge_e": -0.8}], "atoms_within_3.5_Å_of_the_moving_F_xyz": "F 0.00 0.00 0.00; Ga 0.38 0.62 -1.78; In 0.77 1.73 1.18; O 1.23 1.96 -0.78; O -0.56 -2.30 0.80; O -0.72 0.65 2.36; O -0.83 -0.71 -2.34; Ga -0.92 -1.26 2.33; O 1.77 -0.57 -2.36; In -1.77 -2.20 -1.04; In -2.68 1.06 1.62; O 2.17 -2.51 0.08; In 3.18 -0.80 -0.79; O -3.42 -0.30 0.22", "imaginary_wavenumber_cm⁻¹": 113}, "end": {"it_is": "a fluoride ion", "its_anions": [{"atom": "F", "its_metals_(and_how_many_O_each_has)": "In at 2.11 Å (5 O), In at 2.11 Å (5 O)", "Bader_charge_e": -0.8}]}, "end_over_the_start_eV": {"r²SCAN": -0.63, "HSE06": -0.66, "DD-PBE0": -0.67, "HISS": -0.76, "HSE06, relaxed": -0.63}, "barrier_eV": {"r²SCAN": 2.03, "HSE06": 2.09, "DD-PBE0": 2.1, "HISS": 2.28, "HSE06, relaxed": 2.09}, "barrier's_range_across_methods": {"eV": 0.25, "percent_of_their_mean": 12}, "zero-point_change_eV": -0.01, "rates": {"100 °C": {"prefactor_THz": 3.9, "log10_of_the_rate_per_second": {"r²SCAN": -14.8, "HSE06": -15.6, "DD-PBE0": -15.8, "HISS": -18.1, "HSE06, relaxed": -15.6}, "range_in_decades": 3.4}, "250 °C": {"prefactor_THz": 3.8, "log10_of_the_rate_per_second": {"r²SCAN": -6.9, "HSE06": -7.6, "DD-PBE0": -7.7, "HISS": -9.4, "HSE06, relaxed": -7.5}, "range_in_decades": 2.4}, "400 °C": {"prefactor_THz": 3.7, "log10_of_the_rate_per_second": {"r²SCAN": -2.6, "HSE06": -3.1, "DD-PBE0": -3.2, "HISS": -4.5, "HSE06, relaxed": -3.1}, "range_in_decades": 1.9}}}], "barriers_of_the_other_hops_that_were_found,_in_r²SCAN_at_the_lower_cutoff_eV": [2.1, 2.87, 2.88], "notes": ["r²SCAN's search also met a minimum 0.63 eV under the start, with the defect 3.1 Å away and 4 of the atoms moved by over 0.5 Å."]}], "note_on_the_runs": "A run of rough relaxations has up to four, with the time of all and the steps of the longest.", "run_times": ["rough r²SCAN relaxations of a search, in our DFT code, 5 runs (180 atoms): 546 to 1,053 s each on 4 vCPUs (AMD EPYC, Intel Xeon).", "rough r²SCAN bands, with their saddles and descents, in our DFT code, 15 runs (180 atoms): 224 to 3,914 s each on 4 vCPUs (AMD EPYC, Intel Xeon).", "r²SCAN saddle search and single point, in our DFT code (180 atoms): 330 s on 8 vCPUs (Intel Xeon).", "single points in HSE06, DD-PBE0, HISS, with the search for lower states, in our DFT code, 2 runs (180 atoms): 41 s each on one H100.", "HSE06 saddle search and single point, in our DFT code (180 atoms): 53 s on one H100.", "r²SCAN relaxation and single point, in our DFT code (180 atoms): 228 s on 8 vCPUs (AMD EPYC).", "HSE06 relaxation and single point, in our DFT code (180 atoms): 23 s on one H100.", "the whole cell's rough r²SCAN force constants, by finite differences, in our DFT code, 2 runs (180 atoms): 232 to 252 s each on one H100."]}